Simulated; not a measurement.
{"material": "Pm-3m Ti₃AlN(110) on I-42d ZnSnAs₂(110)", "family": "metals on semiconductors and insulators", "design": {"substrate": "ZnSnAs2", "film": "Ti3AlN", "fit": 1}, "method": "One abrupt interface between two stoichiometric slabs in vacuum, at 0 K, with the film strained to the substrate. Indices are on the axes of each space group's standard setting. Each crystal was relaxed beforehand in r²SCAN+rVV10 in VASP. The learned potential PET-MAD ranked its faces and endings, and with D3 chose the arrangement, and but for magnetic metals and some other magnets set the film's thinning and inner displacements and each slab's far face, which DFT holds as they are. r²SCAN+rVV10 in our DFT code (PAW, 480 eV, dipole correction) relaxed up to 6 Å on each side of the interface, and the same atoms of each slab alone, for up to three pairs of endings. The values are those of the pair with the highest work of separation less the cost of its two cuts, which is the potential's less what the bare slabs gain in DFT. Band edges are those of the unstrained bulk crystals in HSE06, plus any spin–orbit shift from r²SCAN in VASP, lined up by the atoms' potentials in each slab's middle, and followed to the interface along any field there.", "check_against_measurements": {"summary": "The barriers were compared with published measurements on 249 pairs, whatever face was measured and with a pair's two barriers related by its measured gap, and were 0.45 eV off for electrons and 0.53 for holes (root mean square), with the largest misses on wide gaps. Their differences between two substrates under one metal beat predicting none, though for electrons only narrowly without the gaps of over 5 eV, but those between two metals on one substrate didn't: they were 0.44 eV off against 0.38, though 70% of those measured at 0.2 eV or more had the right sign. The works were compared with those of 62 pairs, mostly from liquid drops on ceramics or glass and then raised by 28% (the median by which the solid metals' calculated surface energies exceed their liquids' measured surface tensions), and were 0.76 J/m² too high on average, most of all on nitrides, SiC and diamond, and their differences were worse than predicting none (1.04 against 0.54 J/m²). The dipole is unchecked. Where two metals' barriers were calculated to differ by 0.65 eV or more, the measured difference was typically a third of that, so a ranking of metals is the calculation's, and may not hold in real contacts. The 25 electron barriers that were calculated at 0.6 eV or less, with 1.5 eV or more for holes, were 0.5 eV too low on average. About a fifth of the library was added after this comparison: most of its magnets, ordered alloys and semimetals, every crystal of over 24 atoms, and those with Pr, Nd or a noble gas. Eleven electron barriers with those metals, seven of them Cr's, were then 0.77 eV off, or 0.43 without Cr on BN, which was 2.2 eV too low. Three more were stopped unfinished.", "properties": {"electron barrier": {"bar": "missed, with an error in a change of substrate of 0.63 eV, against a bar of 0.40 and 1.31 for predicting no change", "least_change_taken_as_resolved": "0.65 eV"}, "hole barrier": {"bar": "missed, with an error in a change of substrate of 0.80 eV, against a bar of 0.40 and 1.71 for predicting no change", "least_change_taken_as_resolved": "0.8 eV"}}, "failed": {"a barrier's change between two metals on one substrate": "an error of 0.44 eV, against a bar of 0.40 and 0.38 for predicting no change", "work of separation": "an error in a change of 1.04 J/m², against a bar of 0.45 and 0.54 for predicting no change"}}, "known_limit": "Against measurements of liquid metals on crystals with a gap, this method's works of separation did worse than predicting no change. They are those of ideal, clean faces, and can be many times the measured ones, above all on diamond, SiC and nitrides. Our DFT code often warns that a k-mesh, which is shifted off Γ, lacks the crystal's symmetry. For 107 bulk crystals with that warning, the HSE06 gaps were within 0.1 eV of VASP's. Its effect on the slabs is untested.", "warnings": ["Nothing tests how far the two crystals would react in time, or whether this interface could be grown. Other faces, endings or oxygen contents can give very different values."], "caution": "Some of these results are doubtful; see the notes after them.", "substrate": {"formula": "ZnSnAs2", "space_group": "I-42d", "lattice_lengths_A": [5.851, 5.851, 11.709], "face": "(110)", "cells_in_the_ending": 1, "outer_planes_before_relaxing": "ZnSnAs₂, ZnSnAs₂ at 2.2 Å", "on_the_relaxed_bare_face": "each element's outermost atom lies at a depth of 0.0 Å for As, 0.7 Å for Sn and 0.8 Å for Zn", "hse06_gap_eV": 0.64, "r2scan_rvv10_gap_without_spin_orbit_coupling_eV": 0.35, "spin_orbit_coupling_included": true, "bare_ionisation_energy_eV": 5.12, "bare_electron_affinity_eV": 4.48}, "film": {"formula": "Ti3AlN", "space_group": "Pm-3m", "lattice_lengths_A": [4.11, 4.11, 4.11], "face": "(110)", "cells_in_the_ending": 1, "outer_planes_before_relaxing": "Ti₂, TiAlN at 1.5 Å, Ti₂ at 2.9 Å", "on_the_relaxed_bare_face": "each element's outermost atom lies at a depth of 0.0 Å for Ti, 1.2 Å for Al and 1.3 Å for N", "note": "The lattice lengths are the unstrained crystal's, and the bare levels the strained film's.", "bare_work_function_eV": 3.45}, "fit": "2 cells of Ti₃AlN(110) on 1 of ZnSnAs₂(110), with [1-1-1] along [1-11], in 48.4 Å² and 84 atoms; the film is strained by +0.7% and +0.7% in the plane and −0.6% along its normal", "values": {"electron_barrier_eV": 0.42, "hole_barrier_eV": 0.23, "work_of_separation_J_per_m2": 3.33, "shortest_distance_across_A": 2.6, "interface_dipole_eV": -1.44}, "standard_errors": {}, "definitions": {"electron_barrier_eV": "The substrate's conduction edge less the Fermi level.", "hole_barrier_eV": "The Fermi level less the substrate's valence edge.", "work_of_separation_J_per_m2": "The energy to part the interface into two relaxed slabs, with the film still strained.", "shortest_distance_across_A": "The shortest distance between an atom of the substrate and one of the film.", "interface_dipole_eV": "How far joining raises the film's levels against the substrate's, from where a common vacuum level puts them."}, "search": ["the learned potential PET-MAD, with D3's dispersion, relaxed 32 placings of 3 pairs of endings, and has a work of separation of 3.46 J/m² for this one", "ZnSnAs₂ ends, before relaxing and in one cell of its face, in ZnSnAs₂, ZnSnAs₂ at 2.2 Å", "Ti₃AlN ends, before relaxing and in one cell of its face, in Ti₂, TiAlN at 1.5 Å, Ti₂ at 2.9 Å"], "other_endings": ["in the same DFT with Ti₃AlN ending in Ti, TiAlN at 1.5 Å, Ti₂ at 2.9 Å (the cut goes through a plane of Ti₂, and leaves it partly filled, with Ti), which ranks 0.89 J/m² behind: electron barrier 0.09 eV, hole barrier 0.55 eV, dipole −1.60 eV and work of separation 2.38 J/m², with a bare work function of 2.98 eV for Ti₃AlN and N–Zn nearest across (its joined cell's furthest atom, of Zn, moved 1.08 Å; less sure, for charge in r²SCAN's own bands and the start of a reaction or of mixing)"], "bonding": "shortest distance across 2.60 Å (Ti–As, the film's atom first); contacts within 1.17 times their covalent radii and 0.7 Å of both atoms' shortest: Ti–As 20.6 per nm² at 2.60–2.85 Å, Al–Zn 2.1 per nm² at 2.69 Å, Ti–Zn 8.3 per nm² at 2.77–2.95 Å, Ti–Sn 10.3 per nm² at 2.95–3.16 Å, Al–Sn 2.1 per nm² at 2.95 Å", "structure": {"cell_A": [[7.169, 0.0, 0.0], [-2.394, 6.757, 0.0], [0.0, 0.0, 46.08]], "symbols": "As Zn Sn As As Zn Sn As As Zn Sn As As Zn Sn As As Zn Sn As As Zn Sn As As Zn Sn As As Zn Sn As As Zn Sn As As Zn Sn As As Zn Sn As Ti Al N Ti Ti Ti Al N Ti Ti Ti Al N Ti Ti Ti Al N Ti Ti Ti Al N Ti Ti Ti Al N Ti Ti Ti Al N Ti Ti Ti Al N Ti Ti", "substrate_atoms": 44, "positions_from_the_learned_potential_A": [[4.86, 4.08, 6.89], [2.67, 3.09, 7.55], [-2.02, 6.59, 7.52], [2.6, 0.79, 6.83], [1.25, 4.32, 9.07], [3.51, 0.04, 9.02], [-1.18, 3.35, 9.14], [5.87, 0.74, 9.28], [2.34, 0.76, 11.1], [-2.39, 6.75, 11.24], [2.39, 3.39, 11.23], [4.85, 4.29, 11.33], [6.03, 0.92, 13.19], [-1.2, 3.38, 13.29], [3.58, 0.0, 13.29], [1.14, 4.14, 13.39], [4.72, 4.14, 15.26], [2.39, 3.38, 15.36], [-0.0, 0.0, 15.36], [2.45, 0.92, 15.46], [1.25, 4.3, 17.33], [1.19, 6.76, 17.43], [-1.2, 3.38, 17.43], [5.92, 0.77, 17.52], [2.33, 0.77, 19.4], [-0.0, 0.0, 19.5], [2.39, 3.38, 19.5], [4.83, 4.3, 19.59], [6.03, 0.92, 21.47], [5.97, 3.38, 21.56], [3.58, 0.0, 21.56], [1.14, 4.14, 21.66], [4.84, 4.14, 23.6], [2.56, 3.41, 23.49], [4.72, 6.73, 23.65], [2.36, 1.01, 23.68], [1.33, 4.35, 25.28], [1.02, 6.73, 25.57], [-1.05, 3.43, 25.86], [5.76, 0.8, 25.74], [-0.46, 6.47, 27.87], [-0.16, 1.22, 27.8], [2.0, 4.61, 27.78], [4.18, 3.02, 28.01], [2.07, 4.58, 39.25], [-0.32, 6.27, 39.03], [0.89, 2.9, 39.08], [-0.36, 3.76, 37.82], [2.12, 2.01, 37.82], [-0.32, 6.26, 36.23], [2.08, 4.58, 36.3], [-1.51, 4.57, 36.3], [2.08, 2.04, 34.85], [-0.31, 3.73, 34.85], [2.12, 4.54, 33.43], [-0.29, 6.24, 33.41], [0.88, 2.88, 33.41], [-0.24, 3.67, 31.86], [2.1, 1.98, 32.02], [-0.31, 6.27, 30.57], [2.08, 4.58, 30.63], [-1.5, 4.59, 30.51], [1.94, 2.08, 29.22], [-0.57, 3.79, 28.85], [-0.31, 1.2, 39.25], [4.46, 2.89, 39.03], [3.27, 6.27, 39.08], [4.42, 0.38, 37.82], [4.5, 5.38, 37.82], [4.47, 2.88, 36.23], [-0.31, 1.2, 36.3], [3.27, 1.2, 36.3], [4.47, 5.41, 34.85], [4.47, 0.35, 34.85], [-0.3, 1.18, 33.43], [4.49, 2.88, 33.41], [3.27, 6.26, 33.41], [4.55, 0.3, 31.89], [4.53, 5.42, 32.01], [4.42, 2.94, 30.64], [-0.37, 1.22, 30.5], [3.29, 1.19, 30.54], [4.41, 5.51, 29.14], [4.37, 0.58, 28.89]], "relaxed_positions_A": [[4.86, 4.08, 6.89], [2.67, 3.09, 7.55], [-2.02, 6.59, 7.52], [2.6, 0.79, 6.83], [1.25, 4.32, 9.07], [3.51, 0.04, 9.02], [-1.18, 3.35, 9.14], [5.87, 0.74, 9.28], [2.34, 0.76, 11.1], [-2.39, 6.75, 11.24], [2.39, 3.39, 11.23], [4.85, 4.29, 11.33], [6.03, 0.92, 13.19], [-1.2, 3.38, 13.29], [3.58, 0.0, 13.29], [1.14, 4.14, 13.39], [4.72, 4.14, 15.26], [2.39, 3.38, 15.36], [0.0, 0.0, 15.36], [2.45, 0.92, 15.46], [1.25, 4.3, 17.33], [1.19, 6.76, 17.43], [-1.2, 3.38, 17.43], [5.92, 0.77, 17.52], [2.33, 0.77, 19.4], [0.0, 0.0, 19.5], [2.39, 3.38, 19.5], [4.83, 4.3, 19.59], [6.03, 0.92, 21.47], [5.97, 3.38, 21.56], [3.58, 0.0, 21.56], [1.14, 4.14, 21.66], [4.92, 4.21, 23.62], [2.63, 3.51, 23.47], [4.81, 6.8, 23.63], [2.43, 1.09, 23.64], [1.37, 4.34, 25.35], [1.42, 6.7, 25.2], [-1.08, 3.59, 25.94], [5.94, 0.94, 25.75], [-0.61, 6.28, 28.28], [-0.36, 1.02, 28.03], [1.82, 4.57, 27.89], [4.04, 2.94, 28.28], [1.93, 4.48, 39.52], [-0.46, 6.17, 39.31], [0.74, 2.8, 39.36], [-0.5, 3.67, 38.09], [1.97, 1.91, 38.09], [-0.46, 6.16, 36.51], [1.93, 4.48, 36.58], [-1.65, 4.48, 36.58], [1.94, 1.94, 35.12], [-0.46, 3.63, 35.13], [2.04, 4.4, 33.69], [-0.41, 6.13, 33.69], [0.73, 2.79, 33.67], [-0.34, 3.51, 32.07], [2.01, 1.83, 32.35], [-0.47, 6.15, 30.88], [1.92, 4.48, 30.84], [-1.65, 4.47, 30.75], [1.78, 2.03, 29.47], [-0.75, 3.68, 29.09], [-0.46, 1.1, 39.52], [4.32, 2.79, 39.31], [3.13, 6.18, 39.36], [4.28, 0.29, 38.09], [4.36, 5.29, 38.09], [4.32, 2.79, 36.51], [-0.46, 1.1, 36.58], [3.13, 1.1, 36.58], [4.33, 5.32, 35.12], [4.32, 0.25, 35.13], [-0.38, 1.04, 33.72], [4.36, 2.76, 33.69], [3.13, 6.17, 33.68], [4.47, 0.17, 32.1], [4.46, 5.27, 32.35], [4.24, 2.85, 30.93], [-0.51, 1.11, 30.71], [3.11, 1.1, 30.79], [4.15, 5.38, 29.5], [4.16, 0.51, 29.2]], "largest_force_eV_per_A": 0.03}, "notes_on_the_results": {"warnings": ["The joined cell has rearranged, moving an atom of As in ZnSnAs₂ by 1.6 Å, and another search could end elsewhere."]}, "run_times": ["structure search with the learned potential PET-MAD and D3 (84 atoms): 234 s on 16 vCPUs (AMD EPYC).", "r²SCAN+rVV10 potentials and edges of a bulk crystal in our DFT code (8 atoms): 6 s on 16 vCPUs (AMD EPYC).", "HSE06 band edges of a bulk crystal in our DFT code (8 atoms): 9 s on 16 vCPUs (AMD EPYC).", "r²SCAN+rVV10 relaxation of a slab in our DFT code, 5 runs (40 to 84 atoms): 87 to 634 s each on 16 vCPUs (AMD EPYC, Intel Xeon).", "r²SCAN+rVV10 single point of a slab in our DFT code, 5 runs (40 to 84 atoms): 63 to 427 s each on 16 vCPUs (AMD EPYC, Intel Xeon)."]}